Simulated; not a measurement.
{"material": "R-3 MgTiO₃(01-12) on Pm-3m Rb₃AuO(110)", "family": "junctions of semiconductors and insulators", "design": {"substrate": "Rb3AuO", "film": "MgTiO3", "fit": 1}, "method": "One abrupt interface between two stoichiometric slabs in vacuum, at 0 K, with the film strained to the substrate. Indices are on the axes of each space group's standard setting. Each crystal was relaxed beforehand in r²SCAN+rVV10 in VASP. The learned potential PET-MAD ranked its faces and endings, and with D3 chose the arrangement, and but for magnetic metals and some other magnets set the film's thinning and inner displacements and each slab's far face, which DFT holds as they are. r²SCAN+rVV10 in our DFT code (PAW, 480 eV, dipole correction) relaxed up to 6 Å on each side of the interface, and the same atoms of each slab alone, for up to three pairs of endings. The values are those of the pair with the highest work of separation less the cost of its two cuts, which is the potential's less what the bare slabs gain in DFT. Band edges are those of the unstrained bulk crystals in HSE06, plus any spin–orbit shift from r²SCAN in VASP, lined up by the atoms' potentials in each slab's middle, and followed to the interface along any field there.", "check_against_measurements": {"summary": "The valence offsets were compared with published measurements on 103 pairs, whatever face was measured, and the conduction offsets on 40, many of them derived from measured gaps. They were 0.91 and 0.93 eV off (root mean square). Half of the valence offsets were within 0.38 eV, but 19 missed by over 1 eV, and the worst by 3.9 eV. Sorted afterwards, those with a face that is said to be made neutral by a partly filled plane, or with a warning of a field, did no better than predicting no change, and those with a gap of over 6 eV were about 1.2 eV off. The work and the dipole are unchecked. About a fifth of the library was added after this comparison: most of its magnets, ordered alloys and semimetals, every crystal of over 24 atoms, and those with Pr, Nd or a noble gas.", "properties": {"valence offset": {"bar": "missed, with a mean error in a change of 0.92 eV, against a bar of 0.35 and 1.76 for predicting no change", "least_change_taken_as_resolved": "0.95 eV"}, "conduction offset": {"bar": "missed, with a mean error in a change of 0.70 eV, against a bar of 0.35 and 1.42 for predicting no change", "least_change_taken_as_resolved": "0.95 eV"}}}, "known_limit": "Our DFT code often warns that a k-mesh, which is shifted off Γ, lacks the crystal's symmetry. For 107 bulk crystals with that warning, the HSE06 gaps were within 0.1 eV of VASP's. Its effect on the slabs is untested.", "warnings": ["Nothing tests how far the two crystals would react in time, or whether this interface could be grown. Other faces, endings or oxygen contents can give very different values."], "caution": "Some of these results are doubtful; see the notes after them.", "substrate": {"formula": "Rb3AuO", "space_group": "Pm-3m", "lattice_lengths_A": [5.462, 5.462, 5.462], "face": "(110)", "cells_in_the_ending": 1, "outer_planes_before_relaxing": "Rb, RbAuO at 1.9 Å (the cut goes through a plane of Rb₂, and leaves it partly filled, with Rb)", "on_the_relaxed_bare_face": "each element's outermost atom lies at a depth of 0.0 Å for Rb, 1.4 Å for O and 1.7 Å for Au", "hse06_gap_eV": 0.97, "r2scan_rvv10_gap_without_spin_orbit_coupling_eV": 0.21, "spin_orbit_coupling_included": true, "bare_ionisation_energy_eV": 1.96, "bare_electron_affinity_eV": 0.99}, "film": {"formula": "MgTiO3", "space_group": "R-3", "lattice_lengths_A": [5.045, 5.045, 13.805], "face": "(01-12)", "cells_in_the_ending": 1, "outer_planes_before_relaxing": "O₂, MgTi at 0.4 Å, O₂ at 1.2 Å, MgTiO at 2.1 Å", "on_the_relaxed_bare_face": "each element's outermost atom lies at a depth of 0.0 Å for O, 0.4 Å for Mg and 0.5 Å for Ti", "note": "The lattice lengths are the unstrained crystal's, and the bare levels the strained film's.", "hse06_gap_eV": 5.27, "r2scan_rvv10_gap_without_spin_orbit_coupling_eV": 4.02, "spin_orbit_coupling_included": false, "bare_ionisation_energy_eV": 7.65, "bare_electron_affinity_eV": 2.39}, "fit": "3 cells of MgTiO₃(01-12) on 2 of Rb₃AuO(110), with [01-1-1] along [001], in 84.4 Å² and 210 atoms; the film is strained by +2.1% and +0.3% in the plane and −0.9% along its normal", "values": {"valence_offset_eV": -3.11, "conduction_offset_eV": 1.18, "work_of_separation_J_per_m2": 1.04, "shortest_distance_across_A": 1.74, "interface_dipole_eV": 2.58, "alignment": "straddling (type I), with the lower conduction edge in Rb₃AuO and the higher valence edge in Rb₃AuO"}, "standard_errors": {}, "definitions": {"valence_offset_eV": "The film's valence edge less the substrate's.", "conduction_offset_eV": "The film's conduction edge less the substrate's.", "work_of_separation_J_per_m2": "The energy to part the interface into two relaxed slabs, with the film still strained.", "shortest_distance_across_A": "The shortest distance between an atom of the substrate and one of the film.", "interface_dipole_eV": "How far joining raises the film's levels against the substrate's, from where a common vacuum level puts them."}, "search": ["the learned potential PET-MAD, with D3's dispersion, relaxed 32 placings, and has a work of separation of 1.10 J/m² for this one", "Rb₃AuO ends, before relaxing and in one cell of its face, in Rb, RbAuO at 1.9 Å (the cut goes through a plane of Rb₂, and leaves it partly filled, with Rb)", "MgTiO₃ ends, before relaxing and in one cell of its face, in O₂, MgTi at 0.4 Å, O₂ at 1.2 Å, MgTiO at 2.1 Å"], "other_endings": [], "bonding": "shortest distance across 1.74 Å (Ti–O, the film's atom first); contacts within 1.17 times their covalent radii and 0.7 Å of both atoms' shortest: Ti–O 1.2 per nm² at 1.74 Å, O–Rb 10.7 per nm² at 2.65–3.31 Å, Mg–Rb 1.2 per nm² at 3.28 Å", "structure": {"cell_A": [[5.462, 0.0, 0.0], [0.0, 15.45, 0.0], [0.0, 0.0, 56.0]], "symbols": "Rb Rb Au O Rb Rb Rb Au O Rb Rb Rb Au O Rb Rb Rb Au O Rb Rb Rb Au O Rb Rb Rb Au O Rb Rb Rb Au O Rb Rb Rb Au O Rb Rb Rb Au O Rb Rb Rb Au O Rb Rb Rb Au O Rb Rb Rb Au O Rb O O Ti Mg O O Mg Ti O O O O Ti Mg O O Mg Ti O O O O Ti Mg O O Mg Ti O O O O Ti Mg O O Mg Ti O O O O Ti Mg O O Mg Ti O O O O Ti Mg O O Mg Ti O O O O Ti Mg O O Mg Ti O O O O Ti Mg O O Mg Ti O O O O Ti Mg O O Mg Ti O O O O Ti Mg O O Mg Ti O O O O Ti Mg O O Mg Ti O O O O Ti Mg O O Mg Ti O O O O Ti Mg O O Mg Ti O O O O Ti Mg O O Mg Ti O O O O Ti Mg O O Mg Ti O O", "substrate_atoms": 60, "positions_from_the_learned_potential_A": [[2.73, 2.15, 7.52], [0.0, 14.99, 8.93], [5.46, 3.55, 9.28], [2.73, 0.12, 8.98], [2.73, 5.57, 10.7], [2.74, 1.66, 11.2], [0.0, 3.86, 12.86], [0.0, 0.0, 12.86], [2.73, 3.86, 12.86], [2.73, 1.93, 14.79], [2.73, 5.79, 14.79], [0.0, 0.0, 16.72], [0.0, 3.86, 16.72], [2.73, 0.0, 16.72], [2.73, 5.79, 18.65], [2.73, 1.93, 18.65], [0.0, 3.86, 20.58], [0.0, 0.0, 20.58], [2.73, 3.86, 20.58], [2.73, 1.93, 22.51], [2.73, 5.79, 22.51], [0.0, 0.0, 24.44], [0.0, 3.86, 24.44], [2.73, 0.0, 24.44], [2.73, 5.6, 26.25], [2.76, 2.18, 26.21], [0.02, 3.81, 29.01], [0.04, 0.42, 27.71], [2.72, 3.82, 28.37], [2.83, 6.2, 29.66], [2.73, 9.88, 7.52], [0.0, 7.26, 8.93], [5.46, 11.28, 9.28], [2.73, 7.84, 8.98], [2.73, 13.29, 10.7], [2.74, 9.39, 11.2], [0.0, 11.59, 12.86], [0.0, 7.72, 12.86], [2.73, 11.59, 12.86], [2.73, 9.66, 14.79], [2.73, 13.52, 14.79], [0.0, 7.72, 16.72], [0.0, 11.59, 16.72], [2.73, 7.72, 16.72], [2.73, 13.52, 18.65], [2.73, 9.66, 18.65], [0.0, 11.59, 20.58], [0.0, 7.72, 20.58], [2.73, 11.59, 20.58], [2.73, 9.66, 22.51], [2.73, 13.52, 22.51], [0.0, 7.72, 24.44], [0.0, 11.59, 24.44], [2.73, 7.72, 24.44], [2.71, 13.8, 26.55], [2.72, 9.45, 26.45], [5.35, 13.05, 29.56], [0.06, 7.48, 27.87], [2.54, 13.38, 29.92], [2.81, 1.24, 29.63], [2.04, 5.33, 48.48], [4.69, 4.43, 48.37], [3.67, 0.7, 47.96], [1.09, 3.62, 48.06], [5.23, 2.0, 47.52], [2.66, 2.51, 47.37], [1.26, 0.97, 46.63], [4.14, 3.37, 46.65], [3.4, 5.18, 46.25], [0.61, 4.21, 46.15], [4.24, 2.76, 44.9], [1.47, 1.78, 44.77], [0.73, 3.49, 44.46], [3.43, 6.06, 44.44], [2.12, 4.5, 43.73], [5.02, 5.04, 43.65], [3.69, 3.48, 42.94], [0.95, 6.07, 42.94], [0.21, 2.62, 42.64], [2.91, 1.62, 42.54], [1.1, 5.36, 41.21], [3.8, 4.37, 41.11], [3.06, 0.91, 40.81], [0.32, 3.5, 40.8], [4.45, 1.94, 40.1], [1.9, 2.47, 39.99], [0.57, 0.91, 39.28], [3.3, 3.49, 39.28], [2.56, 5.19, 38.98], [5.25, 4.19, 38.88], [3.45, 2.79, 37.55], [0.68, 1.79, 37.45], [5.4, 3.49, 37.15], [2.66, 6.08, 37.15], [1.32, 4.52, 36.45], [4.22, 5.06, 36.36], [2.91, 3.44, 35.66], [0.14, 6.06, 35.67], [4.89, 2.62, 35.31], [2.1, 1.62, 35.18], [0.27, 5.32, 33.97], [2.93, 4.37, 33.87], [2.3, 0.78, 33.44], [5.09, 3.4, 33.44], [3.68, 1.9, 32.67], [1.11, 2.43, 32.46], [5.32, 0.8, 32.11], [2.62, 3.64, 32.21], [1.59, 5.1, 31.74], [4.25, 4.28, 31.57], [2.04, 10.48, 48.48], [4.69, 9.58, 48.37], [3.67, 5.85, 47.96], [1.09, 8.77, 48.06], [5.23, 7.15, 47.52], [2.66, 7.66, 47.37], [1.26, 6.12, 46.63], [4.14, 8.52, 46.65], [3.4, 10.33, 46.25], [0.61, 9.36, 46.15], [4.24, 7.91, 44.9], [1.47, 6.93, 44.77], [0.73, 8.64, 44.46], [3.43, 11.21, 44.44], [2.12, 9.65, 43.73], [5.02, 10.19, 43.65], [3.69, 8.63, 42.94], [0.95, 11.22, 42.94], [0.21, 7.77, 42.64], [2.91, 6.77, 42.54], [1.1, 10.51, 41.21], [3.8, 9.52, 41.11], [3.06, 6.06, 40.81], [0.32, 8.65, 40.8], [4.45, 7.09, 40.1], [1.9, 7.62, 39.99], [0.57, 6.06, 39.28], [3.3, 8.64, 39.28], [2.56, 10.34, 38.98], [5.25, 9.34, 38.88], [3.45, 7.94, 37.55], [0.68, 6.94, 37.45], [5.4, 8.64, 37.15], [2.66, 11.22, 37.15], [1.32, 9.66, 36.45], [4.23, 10.2, 36.36], [2.92, 8.67, 35.66], [0.15, 11.23, 35.64], [4.87, 7.76, 35.32], [2.1, 6.81, 35.19], [0.27, 10.47, 33.95], [2.93, 9.55, 33.85], [2.19, 6.17, 33.47], [5.05, 8.59, 33.47], [3.64, 7.03, 32.7], [1.09, 7.54, 32.58], [5.23, 5.92, 32.14], [2.62, 8.88, 32.19], [1.59, 10.27, 31.7], [4.26, 9.34, 31.59], [2.04, 0.18, 48.48], [4.69, 14.73, 48.37], [3.67, 11.0, 47.96], [1.09, 13.92, 48.06], [5.23, 12.3, 47.52], [2.66, 12.81, 47.37], [1.26, 11.27, 46.63], [4.14, 13.67, 46.65], [3.4, 0.03, 46.25], [0.61, 14.51, 46.15], [4.24, 13.06, 44.9], [1.47, 12.08, 44.77], [0.73, 13.79, 44.46], [3.43, 0.91, 44.44], [2.12, 14.8, 43.73], [5.02, 15.34, 43.65], [3.69, 13.78, 42.94], [0.95, 0.92, 42.94], [0.21, 12.92, 42.64], [2.91, 11.92, 42.54], [1.1, 0.21, 41.21], [3.8, 14.67, 41.11], [3.06, 11.21, 40.81], [0.32, 13.8, 40.8], [4.45, 12.24, 40.1], [1.9, 12.77, 39.99], [0.57, 11.21, 39.28], [3.3, 13.79, 39.28], [2.56, 0.04, 38.98], [5.25, 14.49, 38.88], [3.45, 13.09, 37.55], [0.68, 12.09, 37.45], [5.4, 13.79, 37.15], [2.66, 0.93, 37.15], [1.34, 14.8, 36.47], [4.26, 15.36, 36.36], [2.93, 13.81, 35.65], [0.2, 0.92, 35.63], [4.87, 12.91, 35.31], [2.09, 11.97, 35.17], [0.34, 0.17, 33.95], [3.06, 14.66, 33.86], [2.14, 11.44, 33.4], [4.95, 13.78, 33.41], [3.64, 12.21, 32.59], [1.04, 12.7, 32.55], [5.18, 11.01, 32.11], [2.68, 13.84, 31.59], [1.68, 15.43, 31.72], [4.36, 14.63, 31.55]], "relaxed_positions_A": [[2.73, 2.15, 7.52], [0.0, 14.99, 8.93], [5.46, 3.55, 9.28], [2.73, 0.12, 8.98], [2.73, 5.57, 10.7], [2.74, 1.66, 11.2], [0.0, 3.86, 12.86], [0.0, 0.0, 12.86], [2.73, 3.86, 12.86], [2.73, 1.93, 14.79], [2.73, 5.79, 14.79], [0.0, 0.0, 16.72], [0.0, 3.86, 16.72], [2.73, 0.0, 16.72], [2.73, 5.79, 18.65], [2.73, 1.93, 18.65], [0.0, 3.86, 20.58], [0.0, 0.0, 20.58], [2.73, 3.86, 20.58], [2.73, 1.93, 22.51], [2.73, 5.79, 22.51], [0.0, 0.0, 24.44], [0.0, 3.86, 24.44], [2.73, 0.0, 24.44], [2.73, 5.58, 26.24], [2.75, 2.18, 26.19], [0.02, 3.78, 29.05], [0.04, 0.43, 27.71], [2.72, 3.78, 28.39], [2.86, 6.14, 29.63], [2.73, 9.88, 7.52], [0.0, 7.26, 8.93], [5.46, 11.28, 9.28], [2.73, 7.84, 8.98], [2.73, 13.29, 10.7], [2.74, 9.39, 11.2], [0.0, 11.59, 12.86], [0.0, 7.72, 12.86], [2.73, 11.59, 12.86], [2.73, 9.66, 14.79], [2.73, 13.52, 14.79], [0.0, 7.72, 16.72], [0.0, 11.59, 16.72], [2.73, 7.72, 16.72], [2.73, 13.52, 18.65], [2.73, 9.66, 18.65], [0.0, 11.59, 20.58], [0.0, 7.72, 20.58], [2.73, 11.59, 20.58], [2.73, 9.66, 22.51], [2.73, 13.52, 22.51], [0.0, 7.72, 24.44], [0.0, 11.59, 24.44], [2.73, 7.72, 24.44], [2.71, 13.81, 26.55], [2.75, 9.4, 26.45], [5.34, 13.09, 29.57], [0.08, 7.45, 27.86], [2.53, 13.42, 29.9], [2.82, 1.24, 29.62], [2.03, 5.34, 48.48], [4.68, 4.44, 48.37], [3.66, 0.71, 47.96], [1.08, 3.63, 48.06], [5.22, 2.02, 47.52], [2.65, 2.52, 47.37], [1.25, 0.98, 46.64], [4.13, 3.38, 46.65], [3.4, 5.19, 46.25], [0.6, 4.22, 46.15], [4.23, 2.77, 44.9], [1.46, 1.79, 44.77], [0.72, 3.5, 44.46], [3.42, 6.07, 44.44], [2.11, 4.51, 43.74], [5.01, 5.05, 43.65], [3.68, 3.49, 42.94], [0.94, 6.08, 42.94], [0.2, 2.63, 42.64], [2.9, 1.63, 42.54], [1.09, 5.37, 41.21], [3.79, 4.38, 41.11], [3.05, 0.92, 40.81], [0.31, 3.51, 40.8], [4.44, 1.95, 40.1], [1.89, 2.48, 39.99], [0.57, 0.92, 39.28], [3.29, 3.5, 39.28], [2.55, 5.2, 38.98], [5.24, 4.2, 38.88], [3.44, 2.8, 37.55], [0.67, 1.8, 37.45], [5.39, 3.5, 37.15], [2.65, 6.09, 37.15], [1.31, 4.53, 36.45], [4.21, 5.07, 36.36], [2.9, 3.45, 35.65], [0.13, 6.07, 35.66], [4.88, 2.63, 35.31], [2.09, 1.63, 35.17], [0.27, 5.33, 33.97], [2.92, 4.38, 33.86], [2.3, 0.8, 33.43], [5.1, 3.41, 33.43], [3.68, 1.91, 32.67], [1.11, 2.44, 32.46], [5.32, 0.81, 32.1], [2.62, 3.66, 32.2], [1.6, 5.12, 31.74], [4.26, 4.29, 31.57], [2.03, 10.49, 48.48], [4.68, 9.59, 48.37], [3.66, 5.86, 47.96], [1.08, 8.78, 48.06], [5.22, 7.16, 47.52], [2.65, 7.67, 47.37], [1.25, 6.13, 46.64], [4.13, 8.53, 46.65], [3.4, 10.34, 46.25], [0.6, 9.37, 46.15], [4.23, 7.92, 44.9], [1.46, 6.94, 44.77], [0.72, 8.65, 44.46], [3.42, 11.22, 44.44], [2.11, 9.66, 43.74], [5.01, 10.2, 43.65], [3.68, 8.64, 42.94], [0.94, 11.23, 42.94], [0.2, 7.78, 42.64], [2.9, 6.78, 42.54], [1.09, 10.52, 41.21], [3.79, 9.53, 41.11], [3.05, 6.07, 40.81], [0.31, 8.66, 40.8], [4.44, 7.1, 40.1], [1.89, 7.63, 39.99], [0.57, 6.07, 39.28], [3.29, 8.65, 39.28], [2.55, 10.35, 38.98], [5.24, 9.35, 38.88], [3.44, 7.95, 37.55], [0.67, 6.95, 37.45], [5.39, 8.65, 37.15], [2.65, 11.24, 37.15], [1.31, 9.67, 36.45], [4.22, 10.22, 36.36], [2.9, 8.68, 35.65], [0.14, 11.23, 35.63], [4.86, 7.77, 35.32], [2.09, 6.82, 35.19], [0.25, 10.48, 33.95], [2.92, 9.57, 33.84], [2.19, 6.19, 33.47], [5.05, 8.58, 33.46], [3.65, 7.04, 32.72], [1.09, 7.56, 32.57], [5.23, 5.93, 32.14], [2.6, 8.9, 32.18], [1.59, 10.29, 31.69], [4.25, 9.34, 31.58], [2.03, 0.19, 48.48], [4.68, 14.74, 48.37], [3.66, 11.01, 47.96], [1.08, 13.93, 48.06], [5.22, 12.31, 47.52], [2.65, 12.82, 47.37], [1.25, 11.28, 46.64], [4.13, 13.68, 46.65], [3.4, 0.04, 46.25], [0.6, 14.52, 46.15], [4.23, 13.07, 44.9], [1.46, 12.09, 44.77], [0.72, 13.8, 44.46], [3.42, 0.92, 44.44], [2.11, 14.81, 43.74], [5.01, 15.35, 43.65], [3.68, 13.79, 42.94], [0.94, 0.93, 42.94], [0.2, 12.93, 42.64], [2.9, 11.93, 42.54], [1.09, 0.22, 41.21], [3.79, 14.68, 41.11], [3.05, 11.22, 40.81], [0.31, 13.81, 40.8], [4.44, 12.25, 40.1], [1.89, 12.78, 39.99], [0.57, 11.22, 39.28], [3.29, 13.8, 39.28], [2.55, 0.05, 38.98], [5.24, 14.5, 38.88], [3.44, 13.1, 37.55], [0.67, 12.1, 37.45], [5.39, 13.8, 37.15], [2.65, 0.94, 37.15], [1.33, 14.81, 36.46], [4.25, 15.37, 36.36], [2.91, 13.81, 35.64], [0.19, 0.93, 35.62], [4.87, 12.92, 35.3], [2.08, 11.97, 35.16], [0.33, 0.18, 33.94], [3.05, 14.67, 33.86], [2.14, 11.46, 33.38], [4.95, 13.79, 33.41], [3.64, 12.22, 32.58], [1.03, 12.72, 32.53], [5.17, 11.01, 32.1], [2.67, 13.86, 31.58], [1.67, 15.45, 31.72], [4.37, 14.64, 31.55]], "largest_force_eV_per_A": 0.05}, "notes_on_the_results": {"warnings": ["Rb₃AuO's bare levels, and so the dipole, are those of its partly filled plane, and may be far from a real surface's. So may the line-up, where the crystals hardly bond.", "The joined cell has rearranged, moving an atom of Rb in Rb₃AuO by 3.2 Å, and another search could end elsewhere."]}, "run_times": ["structure search with the learned potential PET-MAD and D3 (210 atoms): 689 s on 16 vCPUs (AMD EPYC).", "r²SCAN+rVV10 potentials and edges of a bulk crystal in our DFT code, 2 runs (5 to 10 atoms): 5 to 10 s each on 16 vCPUs (AMD EPYC, Intel Xeon).", "HSE06 band edges of a bulk crystal in our DFT code, 2 runs (5 to 10 atoms): 7 to 9 s each on 16 vCPUs (AMD EPYC).", "r²SCAN+rVV10 relaxation of a slab in our DFT code, 3 runs (60 to 210 atoms): 118 to 914 s each on 16 vCPUs (Intel Xeon).", "r²SCAN+rVV10 single point of a slab in our DFT code, 3 runs (60 to 210 atoms): 43 to 498 s each on 16 vCPUs (AMD EPYC, Intel Xeon)."]}